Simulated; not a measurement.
{"series": "The 180° wall on (10-10), the zigzag inversion boundary IDB*, in ZnO, with Al in place of Zn, with a charge of +1, at (0.333, 0.667, 0) of the non-polar parent's cell", "what_changes": "the cell's width", "about": "These values are gathered from the members' own records, and the series may have further members that aren't given here. A pair of members is compared in the methods that have both. The methods disagree on it if two put it in opposite orders, each by more than any stated margin, and it's otherwise too close to tell if one is within that margin. Signs are counted likewise. A percentage is null where the mean size is within the margin. Agreement between methods doesn't show that they're right.", "quantities": [{"quantity": "the defect's binding energy to the wall, in eV", "methods_and_checks": ["Plane-wave PAW DFT at 0 K in the DFT code. The structures are r²SCAN+rVV10's, and the other methods are single points on those, scaled to their own lattices. No measured binding energy was found. In cells of 1.5 to 2.25 times the area, those of 54 cases in wurtzites changed on average by 7% of their mean size (one more took another form), three in PbTiO₃ by 27% and nine in HfO₂ by 23%."], "members": [{"member": "one defect to 101 Å²", "r²SCAN+rVV10": 0.118, "r²SCAN": 0.118, "PBEsol": 0.114, "LDA": 0.118, "HSE06": 0.117}, {"member": "one defect to 201 Å²", "r²SCAN+rVV10": 0.122, "r²SCAN": 0.12, "PBEsol": 0.113, "LDA": 0.119, "HSE06": 0.117}], "agreement": {"margin": 0.02, "all methods": {"on_each_member's_sign": {"agree": 2, "disagree": 0}, "on_each_pair's_order": {"agree": 0, "disagree": 0, "too_close_to_tell": 1}}, "r²SCAN against r²SCAN+rVV10": {"on_each_member's_sign": {"agree": 2, "disagree": 0}, "on_each_pair's_order": {"agree": 0, "disagree": 0, "too_close_to_tell": 1}, "mean_difference": -0.001, "mean_absolute_difference_as_percent_of_the_mean_size": 0.8, "mean_absolute_difference_in_changes_between_members_as_percent_of_their_mean_size": null}, "PBEsol against r²SCAN+rVV10": {"on_each_member's_sign": {"agree": 2, "disagree": 0}, "on_each_pair's_order": {"agree": 0, "disagree": 0, "too_close_to_tell": 1}, "mean_difference": -0.0065, "mean_absolute_difference_as_percent_of_the_mean_size": 5.4, "mean_absolute_difference_in_changes_between_members_as_percent_of_their_mean_size": null}, "LDA against r²SCAN+rVV10": {"on_each_member's_sign": {"agree": 2, "disagree": 0}, "on_each_pair's_order": {"agree": 0, "disagree": 0, "too_close_to_tell": 1}, "mean_difference": -0.0015, "mean_absolute_difference_as_percent_of_the_mean_size": 1.3, "mean_absolute_difference_in_changes_between_members_as_percent_of_their_mean_size": null}, "HSE06 against r²SCAN+rVV10": {"on_each_member's_sign": {"agree": 2, "disagree": 0}, "on_each_pair's_order": {"agree": 0, "disagree": 0, "too_close_to_tell": 1}, "mean_difference": -0.003, "mean_absolute_difference_as_percent_of_the_mean_size": 2.5, "mean_absolute_difference_in_changes_between_members_as_percent_of_their_mean_size": null}}}, {"quantity": "the barrier of the step through the defect, as the mean of its two directions, less the clean wall's, in eV", "methods_and_checks": ["Plane-wave PAW DFT at 0 K in the DFT code. The structures are r²SCAN+rVV10's, and the other methods are single points on those, scaled to their own lattices. These barriers are for a periodic cell, and none has been checked against a measurement. In AlN eight defects' effects on one changed by 100% of their mean size, on average, in a cell of twice the area. The wall was held flat, so that all the rows of atoms in one plane reverse together. A wall that moves row by row meets lower barriers."], "members": [{"member": "one defect to 101 Å²", "r²SCAN+rVV10": 0.042, "r²SCAN": 0.043, "PBEsol": -0.055, "LDA": -0.079, "HSE06": 0.043}, {"member": "one defect to 201 Å²", "r²SCAN+rVV10": -0.122, "r²SCAN": -0.127, "PBEsol": -0.205, "LDA": -0.228, "HSE06": -0.15}], "agreement": {"margin": 0.02, "all methods": {"on_each_member's_sign": {"agree": 1, "disagree": 1}, "on_each_pair's_order": {"agree": 1, "disagree": 0}}, "r²SCAN against r²SCAN+rVV10": {"on_each_member's_sign": {"agree": 2, "disagree": 0}, "on_each_pair's_order": {"agree": 1, "disagree": 0}, "mean_difference": -0.002, "mean_absolute_difference_as_percent_of_the_mean_size": 3.7, "mean_absolute_difference_in_changes_between_members_as_percent_of_their_mean_size": 3.7}, "PBEsol against r²SCAN+rVV10": {"on_each_member's_sign": {"agree": 1, "disagree": 1}, "on_each_pair's_order": {"agree": 1, "disagree": 0}, "mean_difference": -0.09, "mean_absolute_difference_as_percent_of_the_mean_size": 109.8, "mean_absolute_difference_in_changes_between_members_as_percent_of_their_mean_size": 8.5}, "LDA against r²SCAN+rVV10": {"on_each_member's_sign": {"agree": 1, "disagree": 1}, "on_each_pair's_order": {"agree": 1, "disagree": 0}, "mean_difference": -0.114, "mean_absolute_difference_as_percent_of_the_mean_size": 138.4, "mean_absolute_difference_in_changes_between_members_as_percent_of_their_mean_size": 9.1}, "HSE06 against r²SCAN+rVV10": {"on_each_member's_sign": {"agree": 2, "disagree": 0}, "on_each_pair's_order": {"agree": 1, "disagree": 0}, "mean_difference": -0.0135, "mean_absolute_difference_as_percent_of_the_mean_size": 17.7, "mean_absolute_difference_in_changes_between_members_as_percent_of_their_mean_size": 17.7}}}, {"quantity": "the highest climb to pass the defect, in the harder direction, less the clean wall's barrier, in eV", "methods_and_checks": ["Plane-wave PAW DFT at 0 K in the DFT code. The structures are r²SCAN+rVV10's, and the other methods are single points on those, scaled to their own lattices. These barriers are for a periodic cell, and none has been checked against a measurement. In AlN eight defects' effects on one changed by 100% of their mean size, on average, in a cell of twice the area. The wall was held flat, so that all the rows of atoms in one plane reverse together. A wall that moves row by row meets lower barriers."], "members": [{"member": "one defect to 101 Å²", "r²SCAN+rVV10": 0.122, "r²SCAN": 0.122, "PBEsol": 0.115, "LDA": 0.119, "HSE06": 0.121}, {"member": "one defect to 201 Å²", "r²SCAN+rVV10": 0.123, "r²SCAN": 0.122, "PBEsol": 0.116, "LDA": 0.122, "HSE06": 0.119}], "agreement": {"margin": 0.02, "all methods": {"on_each_member's_sign": {"agree": 2, "disagree": 0}, "on_each_pair's_order": {"agree": 0, "disagree": 0, "too_close_to_tell": 1}}, "r²SCAN against r²SCAN+rVV10": {"on_each_member's_sign": {"agree": 2, "disagree": 0}, "on_each_pair's_order": {"agree": 0, "disagree": 0, "too_close_to_tell": 1}, "mean_difference": -0.0005, "mean_absolute_difference_as_percent_of_the_mean_size": 0.4, "mean_absolute_difference_in_changes_between_members_as_percent_of_their_mean_size": null}, "PBEsol against r²SCAN+rVV10": {"on_each_member's_sign": {"agree": 2, "disagree": 0}, "on_each_pair's_order": {"agree": 0, "disagree": 0, "too_close_to_tell": 1}, "mean_difference": -0.007, "mean_absolute_difference_as_percent_of_the_mean_size": 5.7, "mean_absolute_difference_in_changes_between_members_as_percent_of_their_mean_size": null}, "LDA against r²SCAN+rVV10": {"on_each_member's_sign": {"agree": 2, "disagree": 0}, "on_each_pair's_order": {"agree": 0, "disagree": 0, "too_close_to_tell": 1}, "mean_difference": -0.002, "mean_absolute_difference_as_percent_of_the_mean_size": 1.6, "mean_absolute_difference_in_changes_between_members_as_percent_of_their_mean_size": null}, "HSE06 against r²SCAN+rVV10": {"on_each_member's_sign": {"agree": 2, "disagree": 0}, "on_each_pair's_order": {"agree": 0, "disagree": 0, "too_close_to_tell": 1}, "mean_difference": -0.0025, "mean_absolute_difference_as_percent_of_the_mean_size": 2.0, "mean_absolute_difference_in_changes_between_members_as_percent_of_their_mean_size": null}}}]}